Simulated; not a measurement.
{"formula": "Fr3OAt", "space_group": "P6_3/mmc", "property": "orbital make-up of the electronic states", "method": {"name": "r²SCAN+rVV10, with Löwdin's projections of the states", "program": "our DFT code", "known_error": "In our tests on 61 crystals, our DFT code and VASP agreed within 0.05 eV on a centre and 1 point on a share nine times in ten, but another choice of orbitals often changes a share by 10 to 60% of itself, and typically moves a centre by 0.1 eV, or by 0.3 for an early metal's d and 0.7 for a metal's p."}, "notes": ["Our DFT code projects the states on free atoms' orbitals, made orthogonal by Löwdin's method, and our own script averages over energy, so counts and shares are approximate.", "A shell's centre is the mean energy of the middle 80% of its filled states, over all its element's atoms, and its marks are the means around their 10% and 90% points. Its count includes its share of the bonds, so a formally empty shell has one too.", "What a shell has below the lowest energy that is counted, as in the 2s bands of N, O and F, is left out, so its count can be short.", "Energies are from the valence-band top, and states are counted down to −12 eV. A shell may have gaps between its marks, so its centre is a mean and needn't be a level. Weight in a distant band can pull a mark far out, and the centre too.", "The shares of the highest filled and the lowest empty state are means over any states that are degenerate with them. Those within 0.3 eV can differ, since a flatter band nearby can outweigh that state.", "These states are calculated without spin–orbit coupling, which would split At 6p.", "The remaining notes are on the crystal's structure and ground state.", "Nearly all the compounds of At and Fr from which the hull is built are copies of like elements' compounds, so a missing competing phase is likelier than usual.", "Spin–orbit coupling, left out unless a result names it, is strong in At. In our r²SCAN tests it raised four astatides' formation energies by 0.2 eV per At atom, lowered KAtF₄'s by as much, and narrowed the astatides' gaps by up to 0.9 eV.", "The gap in r²SCAN+rVV10 is typically 20 to 30% too narrow, by our tests."], "caution": "Some of these results are doubtful; see the notes after them.", "values": {"filled_shells": {"O 2p": {"electrons_per_atom": 5.4, "centre_eV": -0.15, "lower_mark_eV": -1.2, "upper_mark_eV": 0.0}, "At 6p": {"electrons_per_atom": 5.7, "centre_eV": -2.49, "lower_mark_eV": -2.7, "upper_mark_eV": -2.3}}, "shares_within_0.3_eV_of_the_valence_band_top_percent": {"O 2p": 86, "At 6p": 1, "the rest": 13}, "shares_within_0.3_eV_of_the_conduction_band_bottom_percent": {"O 2p": 2, "At 6p": 2, "the rest": 97}, "shares_of_the_highest_filled_state_percent": {"O 2p": 92, "At 6p": 1, "the rest": 7}, "shares_of_the_lowest_empty_state_percent": {"the rest": 100}}, "structure": {"cell": {"a": 8.259, "c": 7.202}, "sites": [["Fr", "6h", 0.8431, 0.6862, 0.25], ["O", "2a", 0, 0, 0], ["At", "2c", "1/3", "2/3", 0.25]], "relaxed_in": "r²SCAN+rVV10", "starting_structure": "a guess, made by putting other elements into another crystal's structure, with its cell estimated from like compounds, by learned potentials and a fit to DFT's volumes"}, "ground_state": {"method": "r²SCAN+rVV10", "program": "our DFT code", "energy_above_hull_meV_per_atom": 0, "magnetic_order": "none"}, "notes_on_the_results": {"notes": ["The rest of the states lies in shells that aren't named, such as most elements' outer s, or in no orbital, as between the atoms. At the conduction-band bottom it is so large that the named shells are a poor description. Most metals' empty p shells aren't projected on, so their neighbours' counts and shares take in part of that weight."]}, "run_times": {"this_property": ["Our DFT code, r²SCAN+rVV10 single point with density of states (10 atoms, 4×4×4 k-mesh, 8×8×8 k-mesh for the density of states): 44 s on 16 vCPUs (Intel Xeon)."]}}